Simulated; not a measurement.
{"property": "ideal shear strength", "host": "GaN", "host_structure": "zinc-blende", "load": "shear on (1 1 1) along [-1 -1 2]", "series": ["Ideal strengths of zinc-blende GaN", "The ideal strength of zinc-blende crystals in shear on (1 1 1) along [-1 -1 2]"], "definition": "The crystal's (1 1 1) planes, whose normal is z, are sheared evenly towards [-1 -1 2], which is x, with its atoms and the other five stresses relaxed. The ideal strength is the first peak of the true stress against the engineering strain, along a path that keeps the cell's periodicity and the symmetry that the load leaves. It is an upper bound for a crystal with no defects, and real ones usually fail far below it.", "method": "r²SCAN, PBEsol and RPBE each relaxed the crystal and followed its own path, in VASP 6.6.1 (a patched build), in a cell of 2 atoms with 10,648 k-points and Gaussian smearing of 0.1 eV. All values are from plane waves to 600 eV and the PAW datasets Ga_h and N_GW_new. Stresses were corrected for the basis's Pulay stress. An optimiser of ours relaxed whatever the load's symmetry leaves free, until what was left should change the stress by about 1% or 0.02 GPa, though a point, even the peak, can be some 6% high where the crystal is about to give way. The highest point was then nudged, within that symmetry, and relaxed again more tightly. A fall of under 2% or 0.03 GPa isn't counted as a peak. The peak is the highest calculated point, so its strain can be off by half a step, and its stress can be about 2% low. HSE06 is a single point at r²SCAN's peak, on 216 k-points. Its stress is the slope of its energy along that path, with r²SCAN's change to the finer mesh added, so it only estimates its own peak. The runs had no spin. r²SCAN's path was tested near its highest stress, and further back if it was unstable there. The test took the phonons by finite displacements (Phonopy), at the 16 wavevectors of a supercell of 32 atoms with 108 k-points, and long waves in every direction from the elastic constants under that stress. It misses instabilities at other wavevectors, and any that has healed by that strain. Wavevectors are in the conventional cell's reciprocal vectors. Gaps are those on the k-mesh. There is no spin–orbit coupling, zero-point motion or temperature.", "known_errors": "On the cases calculated so far, the main method missed its check against published measurements, most of them taken from abstracts or at second hand: a crystal's lowest limit in shear differed from the stress at an indenter's first pop-in by 38% (1.9 GPa) at the median of 22 crystals, and was the higher in 12, and the order was right in 83% of the pairs whose measurements differ by over 30%. In a sample of cases, a finer k-mesh with less smearing moved most peaks by under 1%, but several metals' by up to 7%. Where a curve pauses, the mesh can also decide whether that pause counts as the first peak, and so change the value severalfold. Single points in a second code, our DFT code, on the same structures gave most peak stresses within 2%, and all over 1 GPa within 6%. Where PBEsol's peak was estimated in the same way as HSE06's, as a test, it missed that functional's own by 1% at the median, but by over 10% in a few cases.", "peak_stress_GPa": {"r2SCAN": 32.7, "PBEsol": 30.6, "RPBE": 27.0, "HSE06": 33.4}, "agreement": "The methods span 6.4 GPa, or 21% of their mean size.", "strain_at_the_peak_percent": {"r2SCAN": 35.0, "PBEsol": 35.0, "RPBE": 33.3}, "how_the_path_ends": {"r2SCAN, PBEsol and RPBE": "The stress passes through a smooth peak."}, "earlier_instability": "In r²SCAN the path becomes unstable at about 24.8% strain and 26.2 GPa, which is 80% of its highest stress, by a long elastic wave that runs along about (-0.4, 0, 0.9) in x, y and z and moves the atoms along (0, -1, 0). Beyond that the crystal would leave this path. It may fail there, or turn into a less symmetric form that carries more, which wasn't followed.", "peak_stress_over_modulus_under_this_load_r2SCAN": 0.403, "unstrained_crystal": {"space_group": "F-43m (216)", "conventional_cell_to_which_the_indices_refer": {"r2SCAN": {"a_ang": 4.504}, "PBEsol": {"a_ang": 4.502}, "RPBE": {"a_ang": 4.586}}, "modulus_under_this_load_from_the_elastic_constants_r2SCAN_GPa": 81, "the_same_from_a_parabola_through_the_path's_first_three_points_r2SCAN_GPa": 83, "structure_r2SCAN": {"cell_ang": [[0.919, -1.593, 2.601], [0.919, 1.593, 2.601], [-1.839, 0.0, 2.601]], "atoms_ang": ["Ga 0.000 0.000 0.000", "N 0.000 0.000 1.950"]}}, "path_r2SCAN": {"columns": ["strain_percent", "stress_GPa", "energy_meV_per_atom", "volume_change_percent", "strain_along_z_percent", "the_Ga–N_bond_that_stretches_most_ang", "gap_eV"], "rows": ["0.0 | 0.0 | 0.0 | 0.0 | 0.0 | 1.95 | 2.13", "1.4 | 1.18 | 0.6 | 0.0 | 0.0 | 1.951 | 2.1", "3.5 | 3.05 | 3.7 | 0.0 | 0.0 | 1.951 | 2.04", "7.0 | 6.46 | 15.5 | -0.1 | 0.0 | 1.954 | 1.94", "10.5 | 10.2 | 36.0 | -0.3 | 0.1 | 1.959 | 1.81", "14.0 | 14.2 | 66.1 | -0.4 | 0.3 | 1.966 | 1.66", "17.5 | 18.3 | 106.6 | -0.6 | 0.6 | 1.978 | 1.49", "21.0 | 22.3 | 157.4 | -0.8 | 1.0 | 1.993 | 1.3", "24.5 | 26.0 | 218.4 | -0.9 | 1.6 | 2.012 | 1.11", "28.0 | 29.2 | 288.7 | -1.1 | 2.2 | 2.038 | 0.92", "31.5 | 31.6 | 366.9 | -1.2 | 2.9 | 2.071 | 0.75", "35.0 | 32.7 | 449.2 | -1.0 | 3.9 | 2.118 | 0.59", "38.5 | 32.0 | 531.1 | -0.3 | 5.1 | 2.192 | 0.43"]}, "tests_of_stability_r2SCAN": {"columns": ["strain_percent", "lowest_phonon", "stiffness_of_the_softest_long_wave_GPa"], "rows": ["21.0 | 3.42 THz at q = (0.5, 0.5, 0) | 8.1", "24.5 | 3.19 THz at q = (0.5, 0.5, 0) | 0.7", "28.0 | 2.91 THz at q = (0.5, 0.5, 0) | -7.6", "31.5 | 2.57 THz at q = (0.5, 0.5, 0) | -16.5"]}, "path_PBEsol_strain_percent_and_stress_GPa": "0.0 0.0; 1.4 1.1; 3.5 2.87; 7.0 6.09; 10.5 9.61; 14.0 13.4; 17.5 17.2; 21.0 21.0; 24.5 24.4; 28.0 27.3; 31.5 29.5; 35.0 30.6; 38.5 30.2", "path_RPBE_strain_percent_and_stress_GPa": "0.0 0.0; 1.4 1.07; 3.5 2.76; 7.0 5.83; 10.5 9.15; 14.0 12.7; 17.5 16.2; 21.0 19.6; 24.5 22.7; 28.0 25.2; 31.5 26.8; 33.3 27.0; 35.0 26.8; 35.9 26.1", "at_the_highest_stress_r2SCAN": {"space_group": "Cm (8)", "stresses_xx_yy_zz_yz_xz_xy_GPa_tension_positive": [0.0, -0.02, -0.05, 0.0, 32.7, 0.0], "bonds_in_the_cell_with_their_lengths_unstrained_and_here_ang": ["1 Ga–N: 1.95 to 2.12", "2 Ga–N: 1.95 to 1.98", "1 Ga–N: 1.95 to 1.89"], "structure": {"cell_ang": [[1.813, -1.546, 2.701], [1.813, 1.546, 2.701], [-0.895, 0.0, 2.701]], "atoms_ang": ["Ga -0.078 0.000 0.040", "N 0.761 0.000 1.986"]}}, "gaps_there_on_HSE06's_mesh_eV": {"HSE06": 1.37, "r2SCAN": 0.59}, "run_times": ["r²SCAN relaxation of the crystal, in VASP (2 atoms): 125 s on 16 vCPUs (AMD EPYC).", "r²SCAN relaxations along the path, in VASP, 3 runs (2 atoms): 463 to 1,310 s each on 16 vCPUs (AMD EPYC, Intel Xeon).", "HSE06 single point at the peak, in VASP (2 atoms): 360 s on 32 vCPUs (AMD EPYC).", "r²SCAN single point at the peak, in VASP (2 atoms): 18 s on 16 vCPUs (Intel Xeon).", "r²SCAN phonons and stiffness of the unstrained crystal, in VASP (32 atoms): 3,163 s on 32 vCPUs (AMD EPYC).", "r²SCAN phonons and stiffness of the strained crystal, in VASP, 4 runs (32 atoms): 7,590 to 22,793 s each on 32 vCPUs (AMD EPYC, Intel Xeon).", "PBEsol relaxation of the crystal, in VASP (2 atoms): 15 s on 16 vCPUs (AMD EPYC).", "PBEsol relaxations along the path, in VASP, 2 runs (2 atoms): 191 to 1,283 s each on 16 vCPUs (AMD EPYC).", "RPBE relaxation of the crystal, in VASP (2 atoms): 27 s on 16 vCPUs (Intel Xeon).", "RPBE relaxations along the path, in VASP, 2 runs (2 atoms): 436 to 1,649 s each on 16 vCPUs (AMD EPYC, Intel Xeon)."]}